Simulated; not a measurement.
{"formula": "CaNi4Ge", "space_group": "Cmmm", "property": "Bader charges", "method": {"name": "r²SCAN, with Bader's analysis of the density", "program": "our DFT code", "known_error": "In our tests on over 100 crystals, our DFT code's and VASP's mean charges of an element differed by 0.01 e in the median, and by about 0.3 e at most, in perchlorates, where our DFT code's match a calculation with all the electrons."}, "notes": ["A Bader charge is not an oxidation state: in a salt it's usually smaller, and in an alloy it also counts how the atoms share the space.", "Our own script averages the atoms' charges, and gives any maximum of the density on a bond between two like atoms of a non-metal or metalloid to those atoms.", "Electrons between the atoms, as in an electride, count as an atom's unless the density has a maximum there."], "values": {"mean_charges_e": {"Ca": 1.36, "Ni": -0.29, "Ge": -0.18}, "mean_basin_volumes_Å3": {"Ca": 12.2, "Ni": 13.6, "Ge": 16.1}}, "structure": {"cell": {"a": 5.029, "b": 8.39, "c": 3.926}, "sites": [["Ca", "2a", 0, 0, 0], ["Ni", "4f", 0.25, 0.25, 0.5], ["Ni", "4i", 0, 0.3344, 0], ["Ge", "2c", 0.5, 0, 0.5]], "relaxed_in": "r²SCAN", "starting_structure": "a guess, made by putting other elements into another crystal's structure, and relaxing or resizing it with learned potentials"}, "ground_state": {"method": "r²SCAN", "program": "our DFT code", "energy_above_hull_meV_per_atom": 0, "magnetic_order": "none"}, "run_times": {"this_property": ["Our DFT code, r²SCAN single point with Bader charges (6 atoms, 1,100 k-points): 25 s on 4 vCPUs (AMD EPYC)."]}}